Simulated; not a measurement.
{"property": "how strain changes a point defect's energies", "host": "hexagonal La2O3", "formula": "La2O3", "defect": "Ge on a site of La paired with a vacancy of O", "symbol": "Ge_La–v_O", "method": "Plane-wave PAW DFT, in a supercell of 120 sites with one k-point away from Γ, Gaussian smearing of 0.01 eV and no symmetry, at 0 K and without vibrations, dispersion or spin–orbit coupling. Each charge starts from its own lowest site, structure and spin, which a search of many sites, rebonded shapes and random moves had found in r²SCAN and HSE06, without strain and with an older build. HSE06 relaxed the atoms to 0.005 eV/Å without strain, and to 0.01 at each strain of the series. DD-r²SCAN and r²SCAN each moved the atoms again, without strain. Each method has its own lattice and elastic constants, and its cutoff's middle is 510 eV in HSE06, 570 eV in DD-r²SCAN and 570 eV in r²SCAN. DD-r²SCAN is a dielectric-dependent global hybrid on r²SCAN, whose 22.5% of exact exchange is the inverse of r²SCAN's optical permittivity. Each relaxed cell was searched for lower electronic states. A strained one starts from the unstrained structure and magnetic order, so another form may come lower under strain. Dipoles come from the stress less the perfect supercell's, averaged over the defect's own symmetry. Charged formation energies have Kumagai and Oba's correction, with r²SCAN's static permittivity and its slope in the strain. Their dipoles take the band edge's own slope, in place of the program's estimated offset.", "known_error": "Against measurements, and as a share of their mean size, HSE06 missed the volumes of 12 dopants in Si, Ge, GaAs and diamond by 20% on average, the pressure shifts of 16 levels in Si, Ge, GaAs and InP by 19%, and the traceless dipoles of 6 defects in Si and diamond by 26%, with every clear sign right. Most of those levels' shifts are largely the band's own. No other host was checked, and so no oxide or nitride.", "definitions": "Strain and stress are positive in tension. The conventional cell's a lies along x and its b in the plane of x and y, and tensors are listed as xx, yy, zz, yz, xz and xy. The elastic dipole is minus the formation energy's slope in the strain, with the atoms' chemical potentials fixed. The relaxation volume is that energy's slope in the pressure, where 1 Å³ is 6.24 meV/GPa. It's the crystal's change of volume at a fixed number of sites. An atom's listed neighbours are only its nearest, and may leave out bonds that are over about a tenth longer. So these volumes and the series leave out the new site that a vacancy's atom may take elsewhere, which its formation volume and enthalpy would include. A charged defect's values depend on where its electrons go, and have the Fermi level tied to the valence band's top unless they name the conduction band. Where a strain splits either edge, dipoles and slopes take its mean, while the series takes the highest valence state and the lowest conduction one. In this host two valleys of the valence band's top are nearly level, so its slope is a blend of theirs. Under biaxial strain the crystal is a film on the named plane with a free face, and under uniaxial stress a bar along the named direction with free sides, both by linear elasticity. Slopes are for the printed orientation under each equivalent plane or direction. The series takes at each sign the one that lowers the energy most, as if the defect could turn. Each charge is oriented and turned by itself, so the difference of two charges' printed slopes needn't be a level's. The values hold only for the printed form and its copies under the host's symmetry. Any form on an unlike site or along an unlike bond wasn't strained, though it can lie close in energy and have slopes of the other sign.", "notes": ["By the search it can also take the charge -3, at which it wasn't strained.", "In HSE06 the correction for the charge's images gives +4 Å³ of the relaxation volume of the charge +3, which is less sure for that."], "host_crystal": {"space_group": "P-3m1", "a_b_c_Å": {"HSE06": [3.919, 3.919, 6.139], "DD-r²SCAN": [3.923, 3.923, 6.111], "r²SCAN": [3.935, 3.935, 6.127]}, "volume_per_atom_Å3": {"HSE06": 16.33, "DD-r²SCAN": 16.29, "r²SCAN": 16.43}, "bulk_modulus_GPa": {"HSE06": 117, "DD-r²SCAN": 121, "r²SCAN": 116}, "elastic_constants_in_HSE06_GPa": {"C11": 215, "C12": 127, "C13": 83, "C14": 35, "C24": -35, "C33": 138, "C44": 63, "C56": 35, "C66": 44}, "band_gap_eV": {"HSE06": 5.28, "DD-r²SCAN": 6.05, "r²SCAN": 4.23}, "gap_under_pressure_meV_per_GPa": {"HSE06": 5.2, "DD-r²SCAN": 3.0, "r²SCAN": 1.8}, "dipole_to_add_per_unit_charge_for_the_conduction_band_in_HSE06_eV": [3.6, 3.6, -1.3, 0.0, 0.0, 0.0]}, "states": [{"charge": 3, "net_spin_μB": 0, "structure_in_HSE06": {"point_group_within_0.1_Å": "1", "in_words": "One Ge has 4 O at 1.77 to 1.79 Å, and lies 0.52 Å from a site of La, which in the perfect crystal has 7 neighbours at a mean 2.53 Å. A site of O, which in the perfect crystal has 6 neighbours at a mean 2.73 Å, is empty, with 5 La at 2.77 to 2.84 Å and 1 Ge at 2.97 Å from its middle. The host's other largest moves are O by 1.15 Å, O by 0.97 Å, O by 0.82 Å and O by 0.65 Å.", "nearest_atoms_Å": ["Ge 0.93 -0.55 1.01", "O 0.85 1.10 0.40", "O -0.54 -1.40 0.51", "O 2.48 -1.41 0.89", "O 0.85 -0.46 2.80", "O -2.64 -0.45 -2.08", "La -0.94 2.87 0.49", "La -2.95 -0.67 0.42", "La -0.79 -1.86 -2.36", "La 1.23 1.70 -2.44", "La -3.04 1.78 -2.47"]}, "Bader_charges_and_volumes_in_HSE06": "Ge +2.45 e and 8.4 Å³; the perfect host's La +2.13 e and 18.6 Å³; the perfect host's O -1.42 e and 14.8 Å³", "elastic_dipole_eV": {"HSE06": [-6.5, -3.1, 8.0, 1.8, -4.9, 0.9], "DD-r²SCAN": [-8.2, -5.0, 7.1, 1.9, -5.0, 1.0], "r²SCAN": [-8.7, -5.7, 8.6, 1.8, -4.7, 0.9]}, "relaxation_volume_Å3": {"HSE06": 4.2, "DD-r²SCAN": 2.7, "r²SCAN": 3.9}, "relaxation_volume_with_the_Fermi_level_at_the_conduction_band_Å3": {"HSE06": 6.7, "DD-r²SCAN": 4.2, "r²SCAN": 4.8}, "slopes_of_the_formation_energy": {"meV_per_%_of_biaxial_strain": {"(0 0 1)": {"HSE06": 193, "DD-r²SCAN": 222, "r²SCAN": 254}}, "meV_per_%_of_strain_under_uniaxial_stress": {"[1 0 0]": {"HSE06": 77, "DD-r²SCAN": 84, "r²SCAN": 87}, "[1 1 0]": {"HSE06": -42, "DD-r²SCAN": -26, "r²SCAN": -15}, "[0 1 0]": {"HSE06": 63, "DD-r²SCAN": 71, "r²SCAN": 74}}}}, {"charge": 1, "net_spin_μB": 0, "structure_in_HSE06": {"point_group_within_0.1_Å": "m", "in_words": "One Ge has 3 O at 1.88 to 1.91 Å, and lies 0.65 Å from a site of La, which in the perfect crystal has 7 neighbours at a mean 2.53 Å. A site of O, which in the perfect crystal has 4 neighbours at a mean 2.38 Å, is empty, with 1 Ge at 2.17 Å, 2 La at 2.46 Å and 1 La at 2.76 Å from its middle. The host's other largest moves are O by 0.45 Å, O by 0.44 Å, O by 0.40 Å and O by 0.38 Å.", "nearest_atoms_Å": ["Ge 0.94 -0.54 0.01", "O 2.65 0.25 0.01", "O 1.11 -2.42 0.01", "O 0.92 -0.53 -1.90", "La -2.94 -0.68 0.74", "La -0.88 2.89 0.73", "La -0.99 0.58 -2.77", "O -1.29 -1.88 2.22", "O 1.01 2.07 2.21"]}, "Bader_charges_and_volumes_in_HSE06": "Ge +1.27 e and 20.7 Å³", "elastic_dipole_eV": {"HSE06": [-5.6, -6.4, 5.4, -0.2, 0.3, -0.7], "DD-r²SCAN": [-7.6, -8.3, 4.7, -0.1, 0.2, -0.6], "r²SCAN": [-7.5, -8.2, 5.0, -0.1, 0.2, -0.6]}, "relaxation_volume_Å3": {"HSE06": 1.4, "DD-r²SCAN": 0.1, "r²SCAN": 0.4}, "relaxation_volume_with_the_Fermi_level_at_the_conduction_band_Å3": {"HSE06": 2.2, "DD-r²SCAN": 0.6, "r²SCAN": 0.7}, "slopes_of_the_formation_energy": {"meV_per_%_of_biaxial_strain": {"(0 0 1)": {"HSE06": 184, "DD-r²SCAN": 220, "r²SCAN": 220}}, "meV_per_%_of_strain_under_uniaxial_stress": {"[1 0 0], [0 1 0]": {"HSE06": 23, "DD-r²SCAN": 36, "r²SCAN": 36}, "[1 1 0]": {"HSE06": 47, "DD-r²SCAN": 55, "r²SCAN": 55}}}}, {"charge": -1, "net_spin_μB": 0, "structure_in_HSE06": {"point_group_within_0.1_Å": "1", "in_words": "One Ge has 2 O at 1.97 to 2.08 Å, and lies 0.82 Å from a site of La, which in the perfect crystal has 7 neighbours at a mean 2.53 Å. A site of O, which in the perfect crystal has 4 neighbours at a mean 2.38 Å, is empty, with 1 Ge at 2.19 Å and 3 La at 2.43 to 2.59 Å from its middle. The host's other largest moves are O by 0.98 Å, O by 0.44 Å, O by 0.39 Å and O by 0.33 Å.", "nearest_atoms_Å": ["Ge 0.97 0.18 -0.48", "O 2.69 -0.17 0.41", "O 0.99 -1.56 -1.60", "La -2.94 1.01 -0.28", "La -0.94 -2.56 -0.21", "La -0.96 -0.24 3.06", "O -1.33 2.19 -1.79", "O 3.31 2.30 -1.79", "O 0.99 0.96 3.24", "O -1.26 2.19 4.55"]}, "Bader_charges_and_volumes_in_HSE06": "Ge +0.18 e and 28.4 Å³", "elastic_dipole_eV": {"HSE06": [5.4, 6.1, 4.5, -2.1, 0.1, 0.2], "DD-r²SCAN": [4.4, 5.2, 3.7, -2.2, 0.0, 0.0], "r²SCAN": [4.8, 5.4, 3.0, -2.0, 0.0, 0.1]}, "relaxation_volume_Å3": {"HSE06": 6.9, "DD-r²SCAN": 5.4, "r²SCAN": 5.2}, "relaxation_volume_with_the_Fermi_level_at_the_conduction_band_Å3": {"HSE06": 6.0, "DD-r²SCAN": 5.0, "r²SCAN": 4.9}, "slopes_of_the_formation_energy": {"meV_per_%_of_biaxial_strain": {"(0 0 1)": {"HSE06": -61, "DD-r²SCAN": -49, "r²SCAN": -65}}, "meV_per_%_of_strain_under_uniaxial_stress": {"[1 0 0]": {"HSE06": -24, "DD-r²SCAN": -20, "r²SCAN": -23}, "[1 1 0]": {"HSE06": -5, "DD-r²SCAN": -4, "r²SCAN": -8}, "[0 1 0]": {"HSE06": -2, "DD-r²SCAN": -4, "r²SCAN": -6}}}}], "levels": [{"transition": "(+3/+1)", "notes": ["These charges' lowest forms are different centres, on unlike sites, along unlike axes or with their parts exchanged. So this level and its shifts hold only if the defect can move from one to the other."], "above_the_valence_band_eV": {"HSE06": 2.85, "DD-r²SCAN": 3.3, "r²SCAN": 2.06}, "growth_of_its_distance_from_the_valence_band_meV_per_GPa": {"HSE06": -9, "DD-r²SCAN": -8, "r²SCAN": -11}, "growth_of_its_distance_from_the_conduction_band_meV_per_GPa": {"HSE06": 14, "DD-r²SCAN": 11, "r²SCAN": 13}}, {"transition": "(+1/-1)", "above_the_valence_band_eV": {"HSE06": 4.1, "DD-r²SCAN": 4.62, "r²SCAN": 3.35}, "growth_of_its_distance_from_the_valence_band_meV_per_GPa": {"HSE06": 17, "DD-r²SCAN": 17, "r²SCAN": 15}, "growth_of_its_distance_from_the_conduction_band_meV_per_GPa": {"HSE06": -12, "DD-r²SCAN": -14, "r²SCAN": -13}}], "agreement_of_the_methods": "Each of the defect's volumes and slopes has 3 methods. Of the 19 that aren't close to zero, they agree on every sign, and their range is a median 24% of the largest size. They agree on the order of the charges' volumes.", "series_in_HSE06": {"hydrostatic_pressure": {"volume_change_%": [-1.5, 0.0, 1.5], "pressure_GPa": [1.81, 0.0, -1.7], "band_gap_eV": [5.284, 5.28, 5.272], "charge_+3": {"change_in_formation_energy_meV": [36, 0, -56], "the_same_at_the_conduction_band_meV": [49, 0, -79], "mean_distance_from_Ge_to_its_4_nearest_O_Å": [1.773, 1.776, 1.778], "mean_distance_from_an_empty_site_of_O_to_its_neighbours_Å": [2.805, 2.822, 2.84]}, "charge_+1": {"change_in_formation_energy_meV": [7, 0, -31], "the_same_at_the_conduction_band_meV": [11, 0, -39], "mean_distance_from_Ge_to_its_3_nearest_O_Å": [1.89, 1.892, 1.894], "mean_distance_from_an_empty_site_of_O_to_its_neighbours_Å": [2.445, 2.464, 2.483]}, "charge_-1": {"change_in_formation_energy_meV": [61, 0, -85], "mean_distance_from_Ge_to_its_2_nearest_O_Å": [2.024, 2.024, 2.025], "mean_distance_from_an_empty_site_of_O_to_its_neighbours_Å": [2.401, 2.421, 2.441]}, "(+3/+1)_between_different_centres_above_the_valence_band_eV": [2.832, 2.847, 2.859], "(+1/-1)_above_the_valence_band_eV": [4.131, 4.105, 4.077]}, "biaxial_strain_on_(0 0 1)": {"strain_%": [-2.0, -1.0, 0.0, 1.0, 2.0], "stress_GPa": [-5.24, -2.52, 0.0, 2.3, 4.39], "volume_change_per_unit_strain": 0.79, "band_gap_eV": [5.377, 5.353, 5.28, 5.163, 5.05], "rise_of_the_valence_top_beyond_its_mean_slope_meV": [62, 15, 0, 29, 56], "charge_+3": {"change_in_formation_energy_meV": [-323, -181, 0, 254, 434], "the_same_at_the_conduction_band_meV": [-31, 39, 0, -96, -255], "mean_distance_from_Ge_to_its_4_nearest_O_Å": [1.767, 1.772, 1.776, 1.779, 1.782], "mean_distance_from_an_empty_site_of_O_to_its_neighbours_Å": [2.812, 2.816, 2.822, 2.827, 2.831]}, "charge_+1": {"change_in_formation_energy_meV": [-428, -199, 0, 181, 296], "the_same_at_the_conduction_band_meV": [-331, -126, 0, 65, 66], "mean_distance_from_Ge_to_its_3_nearest_O_Å": [1.877, 1.884, 1.892, 1.899, 1.906], "mean_distance_from_an_empty_site_of_O_to_its_neighbours_Å": [2.413, 2.438, 2.464, 2.491, 2.518]}, "charge_-1": {"change_in_formation_energy_meV": [-37, 22, 0, -113, -276], "mean_distance_from_Ge_to_its_2_nearest_O_Å": [2.045, 2.034, 2.024, 2.016, 2.006], "mean_distance_from_an_empty_site_of_O_to_its_neighbours_Å": [2.403, 2.411, 2.421, 2.432, 2.444]}, "(+3/+1)_between_different_centres_above_the_valence_band_eV": [2.794, 2.838, 2.847, 2.811, 2.778], "(+1/-1)_above_the_valence_band_eV": [4.3, 4.215, 4.105, 3.958, 3.819]}, "uniaxial_stress_along_[1 0 0]_unless_another_is_named": {"strain_%": [-1.0, 0.0, 1.0], "stress_GPa": [-0.83, 0.0, 0.81], "volume_change_per_unit_strain": 0.13, "band_gap_eV": [5.257, 5.28, 5.249], "rise_of_the_valence_top_beyond_its_mean_slope_meV": [35, 0, 14], "charge_+3": {"direction": ["[1 0 0]", null, "[1 1 0]"], "change_in_formation_energy_meV": [25, 0, -4], "the_same_at_the_conduction_band_meV": [-43, 0, -96], "mean_distance_from_Ge_to_its_4_nearest_O_Å": [1.775, 1.776, 1.776], "mean_distance_from_an_empty_site_of_O_to_its_neighbours_Å": [2.82, 2.822, 2.823]}, "charge_+1": {"direction": ["[1 1 0]", null, "[1 0 0]"], "change_in_formation_energy_meV": [-18, 0, 29], "the_same_at_the_conduction_band_meV": [-41, 0, -1], "mean_distance_from_Ge_to_its_3_nearest_O_Å": [1.891, 1.892, 1.893], "mean_distance_from_an_empty_site_of_O_to_its_neighbours_Å": [2.461, 2.464, 2.47]}, "charge_-1": {"direction": ["[0 1 0]", null, "[1 0 0]"], "change_in_formation_energy_meV": [-42, 0, -48], "mean_distance_from_Ge_to_its_2_nearest_O_Å": [2.03, 2.024, 2.023], "mean_distance_from_an_empty_site_of_O_to_its_neighbours_Å": [2.419, 2.421, 2.428]}, "(+3/+1)_between_different_centres_above_the_valence_band_eV": [2.826, 2.847, 2.863], "(+1/-1)_above_the_valence_band_eV": [4.093, 4.105, 4.066]}}, "run_times": ["HSE06 relaxation and search for lower states of the perfect supercell, in the DFT code (120 atoms): 48 s on one H200.", "HSE06 relaxation and search for lower states, in the DFT code, 3 runs (119 atoms): 31 to 54 s each on one H100.", "HSE06 relaxations and searches for lower states under strain of the perfect supercell, in the DFT code, 5 runs (120 atoms): 47 to 87 s each on one H200.", "HSE06 relaxations and searches for lower states under strain, in the DFT code, 3 runs (119 atoms): 188 to 205 s each on one H100.", "DD-r²SCAN relaxation and search for lower states of the perfect supercell, in the DFT code (120 atoms): 39 s on one H200.", "DD-r²SCAN relaxation and search for lower states, in the DFT code, 3 runs (119 atoms): 44 to 48 s each on one H100.", "r²SCAN relaxation and search for lower states of the perfect supercell, in the DFT code (120 atoms): 177 s on 8 vCPUs (AMD EPYC).", "r²SCAN relaxation and search for lower states, in the DFT code, 3 runs (119 atoms): 275 to 581 s each on 8 vCPUs (AMD EPYC)."]}